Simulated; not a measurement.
{"material": "F-43m SiGe(110) on P-62m NaO(10-10)", "family": "junctions of semiconductors and insulators", "design": {"substrate": "NaO", "film": "SiGe", "fit": 1}, "method": "One abrupt interface between two stoichiometric slabs in vacuum, at 0 K, with the film strained to the substrate. Indices are on the axes of each space group's standard setting. Each crystal was relaxed beforehand in r²SCAN+rVV10 in VASP. The learned potential PET-MAD ranked its faces and endings, and with D3 chose the arrangement, and but for magnetic metals and some other magnets set the film's thinning and inner displacements and each slab's far face, which DFT holds as they are. r²SCAN+rVV10 in our DFT code (PAW, 480 eV, dipole correction) relaxed up to 6 Å on each side of the interface, and the same atoms of each slab alone, for up to three pairs of endings. The values are those of the pair with the highest work of separation less the cost of its two cuts, which is the potential's less what the bare slabs gain in DFT. Band edges are those of the unstrained bulk crystals in HSE06, plus any spin–orbit shift from r²SCAN in VASP, lined up by the atoms' potentials in each slab's middle, and followed to the interface along any field there.", "check_against_measurements": {"summary": "The valence offsets were compared with published measurements on 103 pairs, whatever face was measured, and the conduction offsets on 40, many of them derived from measured gaps. They were 0.91 and 0.93 eV off (root mean square). Half of the valence offsets were within 0.38 eV, but 19 missed by over 1 eV, and the worst by 3.9 eV. Sorted afterwards, those with a face that is said to be made neutral by a partly filled plane, or with a warning of a field, did no better than predicting no change, and those with a gap of over 6 eV were about 1.2 eV off. The work and the dipole are unchecked. About a fifth of the library was added after this comparison: most of its magnets, ordered alloys and semimetals, every crystal of over 24 atoms, and those with Pr, Nd or a noble gas.", "properties": {"valence offset": {"bar": "missed, with a mean error in a change of 0.92 eV, against a bar of 0.35 and 1.76 for predicting no change", "least_change_taken_as_resolved": "0.95 eV"}, "conduction offset": {"bar": "missed, with a mean error in a change of 0.70 eV, against a bar of 0.35 and 1.42 for predicting no change", "least_change_taken_as_resolved": "0.95 eV"}}}, "known_limit": "Our DFT code often warns that a k-mesh, which is shifted off Γ, lacks the crystal's symmetry. For 107 bulk crystals with that warning, the HSE06 gaps were within 0.1 eV of VASP's. Its effect on the slabs is untested.", "warnings": ["Nothing tests how far the two crystals would react in time, or whether this interface could be grown. Other faces, endings or oxygen contents can give very different values."], "caution": "Some of these results are doubtful; see the notes after them.", "substrate": {"formula": "NaO", "space_group": "P-62m", "lattice_lengths_A": [6.106, 6.106, 4.4], "face": "(10-10)", "cells_in_the_ending": 1, "outer_planes_before_relaxing": "NaO₂, Na at 0.3 Å, Na₂O₂ at 1.9 Å", "on_the_relaxed_bare_face": "each element's outermost atom lies at a depth of 0.0 Å for O and 0.3 Å for Na", "hse06_gap_eV": 3.98, "r2scan_rvv10_gap_without_spin_orbit_coupling_eV": 2.45, "spin_orbit_coupling_included": false, "bare_ionisation_energy_eV": 4.82, "bare_electron_affinity_eV": 0.84}, "film": {"formula": "SiGe", "space_group": "F-43m", "lattice_lengths_A": [5.53, 5.53, 5.53], "face": "(110)", "cells_in_the_ending": 1, "outer_planes_before_relaxing": "SiGe, SiGe at 2.0 Å", "on_the_relaxed_bare_face": "each element's outermost atom lies at a depth of 0.0 Å for Ge and 0.8 Å for Si", "note": "The lattice lengths are the unstrained crystal's, and the bare levels the strained film's.", "hse06_gap_eV": 1.01, "r2scan_rvv10_gap_without_spin_orbit_coupling_eV": 0.72, "spin_orbit_coupling_included": true, "bare_ionisation_energy_eV": 5.13, "bare_electron_affinity_eV": 4.12}, "fit": "4 cells of SiGe(110) on 3 of NaO(10-10), with [1-10] along [1-213], in 80.6 Å² and 248 atoms; the film is strained by −2.6% and −4.4% in the plane and +2.4% along its normal", "values": {"valence_offset_eV": 2.41, "conduction_offset_eV": -0.56, "work_of_separation_J_per_m2": 2.03, "shortest_distance_across_A": 1.63, "interface_dipole_eV": 2.72, "alignment": "straddling (type I), with the lower conduction edge in SiGe and the higher valence edge in SiGe"}, "standard_errors": {}, "definitions": {"valence_offset_eV": "The film's valence edge less the substrate's.", "conduction_offset_eV": "The film's conduction edge less the substrate's.", "work_of_separation_J_per_m2": "The energy to part the interface into two relaxed slabs, with the film still strained.", "shortest_distance_across_A": "The shortest distance between an atom of the substrate and one of the film.", "interface_dipole_eV": "How far joining raises the film's levels against the substrate's, from where a common vacuum level puts them."}, "search": ["the learned potential PET-MAD, with D3's dispersion, relaxed 32 placings, and has a work of separation of 2.21 J/m² for this one", "NaO ends, before relaxing and in one cell of its face, in NaO₂, Na at 0.3 Å, Na₂O₂ at 1.9 Å", "SiGe ends, before relaxing and in one cell of its face, in SiGe, SiGe at 2.0 Å", "the far face of SiGe, away from the interface, is capped with hydrogen, which the count of atoms includes"], "other_endings": [], "bonding": "shortest distance across 1.63 Å (Si–O, the film's atom first); contacts within 1.17 times their covalent radii and 0.7 Å of both atoms' shortest: Si–O 2.5 per nm² at 1.63–1.72 Å, Ge–O 2.5 per nm² at 1.81–1.93 Å, Si–Na 5.0 per nm² at 2.69–3.23 Å, Ge–Na 6.2 per nm² at 2.70–3.29 Å", "structure": {"cell_A": [[4.4, 6.106, 0.0], [-8.8, 6.106, 0.0], [0.0, 0.0, 60.48]], "symbols": "Na O O Na Na Na O O Na O O Na Na O O Na Na Na O O Na O O Na Na O O Na Na Na O O Na O O Na Na O O Na Na Na O O Na O O Na Na O O Na Na Na O O Na O O Na Na O O Na Na Na O O Na O O Na Na O O Na Na Na O O Na O O Na Na O O Na Na Na O O Na O O Na Na O O Na Na Na O O Na O O Na Na O O Na Na Na O O Na O O Na Na O O Na Na Na O O Na O O Na Na O O Na Na Na O O Na O O Na Ge Si Ge Si Ge Si Ge Si Ge Si Ge Si Ge Si Ge Si Ge Si Ge Si Ge Si Ge Si H H Ge Si Ge Si Ge Si Ge Si Ge Si Ge Si Ge Si Ge Si Ge Si Ge Si Ge Si Ge Si H H Ge Si Ge Si Ge Si Ge Si Ge Si Ge Si Ge Si Ge Si Ge Si Ge Si Ge Si Ge Si H H Ge Si Ge Si Ge Si Ge Si Ge Si Ge Si Ge Si Ge Si Ge Si Ge Si Ge Si Ge Si H H", "substrate_atoms": 144, "positions_from_the_learned_potential_A": [[-2.2, 10.57, 7.85], [-5.16, 6.07, 8.07], [-8.05, 6.07, 8.05], [-4.4, 8.11, 8.1], [-4.4, 10.98, 9.78], [-2.2, 6.93, 9.7], [-1.44, 9.17, 9.62], [-2.96, 9.17, 9.62], [-4.4, 8.24, 11.28], [-0.77, 6.11, 11.5], [-3.63, 6.12, 11.5], [-2.2, 10.28, 11.64], [-2.2, 7.22, 13.07], [-0.77, 9.16, 13.24], [-3.63, 9.16, 13.24], [-4.4, 11.29, 13.41], [-4.4, 7.94, 15.0], [-2.2, 9.98, 15.0], [-5.84, 6.11, 15.0], [-7.36, 6.11, 15.0], [-4.4, 11.29, 16.59], [-0.77, 9.16, 16.76], [-3.63, 9.16, 16.76], [-2.2, 7.22, 16.94], [-2.2, 10.28, 18.35], [-5.17, 6.11, 18.53], [-8.03, 6.11, 18.53], [-4.4, 8.24, 18.7], [-4.4, 10.99, 20.29], [-2.2, 6.92, 20.29], [-1.44, 9.16, 20.29], [-2.96, 9.16, 20.29], [-4.4, 8.24, 21.88], [-0.77, 6.11, 22.05], [-3.63, 6.11, 22.05], [-2.2, 10.28, 22.22], [-2.27, 7.2, 23.57], [-0.79, 9.19, 23.77], [-3.6, 9.17, 23.87], [-4.38, 11.33, 24.04], [-4.31, 7.85, 25.56], [-2.18, 10.09, 25.76], [-1.45, 5.97, 25.44], [-2.96, 6.01, 25.59], [-4.34, 11.35, 27.41], [-0.22, 8.75, 28.39], [-3.5, 9.19, 27.64], [-1.84, 7.14, 27.4], [2.2, 4.46, 7.85], [3.64, 6.07, 8.07], [0.75, 6.07, 8.05], [-0.0, 2.0, 8.1], [-0.0, 4.88, 9.78], [-6.6, 6.93, 9.7], [-5.84, 9.17, 9.62], [1.44, 3.06, 9.62], [-0.0, 2.13, 11.28], [-5.17, 6.11, 11.5], [-8.03, 6.12, 11.5], [2.2, 4.17, 11.64], [-6.6, 7.22, 13.07], [-5.17, 9.16, 13.24], [0.77, 3.05, 13.24], [-0.0, 5.19, 13.41], [0.0, 1.83, 15.0], [2.2, 3.87, 15.0], [2.96, 6.11, 15.0], [1.44, 6.11, 15.0], [0.0, 5.19, 16.59], [-5.17, 9.16, 16.76], [0.77, 3.05, 16.76], [-6.6, 7.22, 16.94], [2.2, 4.17, 18.35], [3.63, 6.11, 18.53], [0.77, 6.11, 18.53], [0.0, 2.14, 18.7], [0.0, 4.89, 20.29], [-6.6, 6.92, 20.29], [-5.84, 9.16, 20.29], [1.44, 3.05, 20.29], [-0.0, 2.14, 21.88], [-5.17, 6.11, 22.05], [-8.03, 6.11, 22.05], [2.2, 4.17, 22.22], [-6.64, 7.26, 23.67], [-5.14, 9.17, 23.84], [0.77, 3.0, 23.94], [0.03, 5.1, 23.9], [-0.04, 1.89, 25.9], [2.37, 3.93, 25.69], [-5.89, 6.14, 25.52], [-7.4, 6.16, 25.67], [-0.14, 4.76, 26.89], [-4.93, 9.18, 27.23], [1.23, 3.09, 27.62], [-6.33, 7.4, 27.35], [-2.2, 4.46, 7.85], [-0.76, 6.07, 8.07], [-3.65, 6.07, 8.05], [-0.0, 8.11, 8.1], [-4.4, 4.88, 9.78], [2.2, 6.93, 9.7], [-1.44, 3.07, 9.62], [-2.96, 3.06, 9.62], [-0.0, 8.24, 11.28], [3.63, 6.11, 11.5], [0.77, 6.12, 11.5], [-2.2, 4.17, 11.64], [2.2, 7.22, 13.07], [-0.77, 3.05, 13.24], [-3.63, 3.05, 13.24], [-4.4, 5.19, 13.41], [0.0, 7.94, 15.0], [-2.2, 3.87, 15.0], [-1.44, 6.11, 15.0], [-2.96, 6.11, 15.0], [-4.4, 5.19, 16.59], [-0.77, 3.05, 16.76], [-3.63, 3.05, 16.76], [2.2, 7.22, 16.94], [-2.2, 4.17, 18.35], [-0.77, 6.11, 18.53], [-3.63, 6.11, 18.53], [-0.0, 8.24, 18.7], [-4.4, 4.89, 20.29], [2.2, 6.92, 20.29], [-1.44, 3.05, 20.29], [-2.96, 3.05, 20.29], [0.0, 8.24, 21.88], [3.63, 6.11, 22.05], [0.77, 6.11, 22.05], [-2.2, 4.17, 22.22], [2.28, 7.18, 23.62], [-0.76, 2.98, 23.9], [-3.66, 3.07, 23.76], [-4.47, 5.21, 24.0], [-0.1, 7.71, 25.17], [-2.27, 3.82, 25.36], [2.89, 6.19, 25.63], [1.38, 6.04, 25.5], [-3.7, 4.63, 27.41], [-1.81, 3.27, 27.57], [-0.56, 8.96, 26.95], [1.52, 7.46, 27.25], [-2.39, 5.72, 51.42], [-2.37, 3.39, 51.43], [0.89, 5.73, 49.43], [-3.47, 6.44, 49.43], [-2.41, 5.73, 47.43], [-0.17, 6.45, 47.43], [0.89, 5.72, 45.43], [-3.47, 6.45, 45.44], [-2.41, 5.72, 43.43], [-0.17, 6.45, 43.43], [-3.51, 8.78, 41.43], [-3.47, 6.45, 41.43], [-2.41, 5.72, 39.43], [-0.17, 6.45, 39.43], [0.89, 5.72, 37.42], [-3.47, 6.45, 37.42], [-2.41, 5.72, 35.42], [-0.17, 6.45, 35.42], [0.9, 5.69, 33.44], [-3.5, 6.47, 33.47], [-2.44, 5.76, 31.51], [-0.17, 6.39, 31.46], [0.74, 5.79, 29.39], [-3.58, 6.36, 29.55], [-3.16, 6.28, 52.63], [-1.61, 2.83, 52.59], [-6.79, 8.77, 51.42], [-6.77, 6.44, 51.43], [-3.51, 8.78, 49.43], [0.93, 3.39, 49.43], [-6.81, 8.78, 47.43], [-4.57, 9.5, 47.43], [-3.51, 8.78, 45.43], [0.93, 3.39, 45.44], [-6.81, 8.78, 43.43], [-4.57, 9.5, 43.43], [0.89, 5.72, 41.43], [0.93, 3.39, 41.43], [-6.81, 8.78, 39.43], [-4.57, 9.5, 39.43], [-3.51, 8.78, 37.42], [0.93, 3.39, 37.42], [-6.81, 8.78, 35.42], [-4.57, 9.5, 35.42], [-3.54, 8.81, 33.37], [0.98, 3.35, 33.34], [-6.82, 8.76, 31.24], [-4.61, 9.58, 31.33], [-3.38, 8.68, 29.47], [0.93, 3.45, 29.18], [1.24, 3.23, 52.63], [-6.01, 5.88, 52.59], [-0.19, 8.77, 51.42], [-0.17, 6.44, 51.43], [-1.31, 2.67, 49.43], [-1.27, 9.49, 49.43], [-0.21, 8.78, 47.43], [-2.37, 3.39, 47.43], [-1.31, 2.67, 45.43], [-1.27, 9.5, 45.44], [-0.21, 8.78, 43.43], [-2.37, 3.39, 43.43], [-5.71, 5.72, 41.43], [-1.27, 9.5, 41.43], [-0.21, 8.78, 39.43], [-2.37, 3.39, 39.43], [-1.31, 2.67, 37.42], [-1.27, 9.5, 37.42], [-0.21, 8.78, 35.42], [-2.37, 3.39, 35.42], [-1.29, 2.69, 33.38], [-1.29, 9.5, 33.43], [-0.12, 8.72, 31.53], [-2.33, 3.43, 31.35], [-1.3, 2.77, 29.24], [-1.19, 9.49, 29.59], [-0.96, 9.33, 52.63], [0.59, 5.88, 52.59], [-4.59, 11.82, 51.42], [-4.57, 9.49, 51.43], [-5.71, 5.73, 49.43], [3.13, 6.44, 49.43], [-4.61, 11.83, 47.43], [-6.77, 6.45, 47.43], [-5.71, 5.72, 45.43], [3.13, 6.45, 45.44], [-4.61, 11.83, 43.43], [-6.77, 6.45, 43.43], [-1.31, 2.67, 41.43], [3.13, 6.45, 41.43], [-4.61, 11.83, 39.43], [-6.77, 6.45, 39.43], [-5.71, 5.72, 37.42], [3.13, 6.45, 37.42], [-4.61, 11.83, 35.42], [-6.77, 6.45, 35.42], [-5.72, 5.73, 33.43], [3.11, 6.46, 33.45], [4.16, 5.81, 31.44], [-6.76, 6.42, 31.41], [-5.87, 5.69, 29.38], [2.97, 6.53, 29.55], [3.44, 6.28, 52.63], [-3.81, 8.94, 52.59]], "relaxed_positions_A": [[-2.2, 10.57, 7.85], [-5.16, 6.07, 8.07], [-8.05, 6.07, 8.05], [-4.4, 8.11, 8.1], [-4.4, 10.98, 9.78], [-2.2, 6.93, 9.7], [-1.44, 9.17, 9.62], [-2.96, 9.17, 9.62], [-4.4, 8.24, 11.28], [-0.77, 6.11, 11.5], [-3.63, 6.12, 11.5], [-2.2, 10.28, 11.64], [-2.2, 7.22, 13.07], [-0.77, 9.16, 13.24], [-3.63, 9.16, 13.24], [-4.4, 11.29, 13.41], [-4.4, 7.94, 15.0], [-2.2, 9.98, 15.0], [-5.84, 6.11, 15.0], [-7.36, 6.11, 15.0], [-4.4, 11.29, 16.59], [-0.77, 9.16, 16.76], [-3.63, 9.16, 16.76], [-2.2, 7.22, 16.94], [-2.2, 10.28, 18.35], [-5.17, 6.11, 18.53], [-8.03, 6.11, 18.53], [-4.4, 8.24, 18.7], [-4.4, 10.99, 20.29], [-2.2, 6.92, 20.29], [-1.44, 9.16, 20.29], [-2.96, 9.16, 20.29], [-4.4, 8.24, 21.88], [-0.77, 6.11, 22.05], [-3.63, 6.11, 22.05], [-2.2, 10.28, 22.22], [-2.27, 7.21, 23.58], [-0.79, 9.19, 23.76], [-3.6, 9.18, 23.86], [-4.36, 11.34, 24.09], [-4.27, 7.87, 25.58], [-2.19, 10.13, 25.88], [-1.44, 5.96, 25.43], [-2.94, 6.01, 25.55], [-4.28, 11.42, 27.6], [-0.19, 8.77, 28.4], [-3.48, 9.17, 27.7], [-1.83, 7.13, 27.45], [2.2, 4.46, 7.85], [3.64, 6.07, 8.07], [0.75, 6.07, 8.05], [-0.0, 2.0, 8.1], [-0.0, 4.88, 9.78], [-6.6, 6.93, 9.7], [-5.84, 9.17, 9.62], [1.44, 3.06, 9.62], [-0.0, 2.13, 11.28], [-5.17, 6.11, 11.5], [-8.03, 6.12, 11.5], [2.2, 4.17, 11.64], [-6.6, 7.22, 13.07], [-5.17, 9.16, 13.24], [0.77, 3.05, 13.24], [0.0, 5.19, 13.41], [0.0, 1.83, 15.0], [2.2, 3.87, 15.0], [2.96, 6.11, 15.0], [1.44, 6.11, 15.0], [0.0, 5.19, 16.59], [-5.17, 9.16, 16.76], [0.77, 3.05, 16.76], [-6.6, 7.22, 16.94], [2.2, 4.17, 18.35], [3.63, 6.11, 18.53], [0.77, 6.11, 18.53], [0.0, 2.14, 18.7], [0.0, 4.89, 20.29], [-6.6, 6.92, 20.29], [-5.84, 9.16, 20.29], [1.44, 3.05, 20.29], [0.0, 2.14, 21.88], [-5.17, 6.11, 22.05], [-8.03, 6.11, 22.05], [2.2, 4.17, 22.22], [-6.64, 7.27, 23.7], [-5.14, 9.18, 23.83], [0.78, 3.01, 23.95], [0.05, 5.11, 23.92], [-0.02, 1.92, 25.95], [2.42, 3.95, 25.74], [-5.87, 6.17, 25.54], [-7.39, 6.2, 25.7], [-0.12, 4.76, 26.89], [-4.88, 9.28, 27.2], [1.27, 3.11, 27.67], [-6.24, 7.46, 27.38], [-2.2, 4.46, 7.85], [-0.76, 6.07, 8.07], [-3.65, 6.07, 8.05], [-0.0, 8.11, 8.1], [-4.4, 4.88, 9.78], [2.2, 6.93, 9.7], [-1.44, 3.07, 9.62], [-2.96, 3.06, 9.62], [-0.0, 8.24, 11.28], [3.63, 6.11, 11.5], [0.77, 6.12, 11.5], [-2.2, 4.17, 11.64], [2.2, 7.22, 13.07], [-0.77, 3.05, 13.24], [-3.63, 3.05, 13.24], [-4.4, 5.19, 13.41], [0.0, 7.94, 15.0], [-2.2, 3.87, 15.0], [-1.44, 6.11, 15.0], [-2.96, 6.11, 15.0], [-4.4, 5.19, 16.59], [-0.77, 3.05, 16.76], [-3.63, 3.05, 16.76], [2.2, 7.22, 16.94], [-2.2, 4.17, 18.35], [-0.77, 6.11, 18.53], [-3.63, 6.11, 18.53], [0.0, 8.24, 18.7], [-4.4, 4.89, 20.29], [2.2, 6.92, 20.29], [-1.44, 3.05, 20.29], [-2.96, 3.05, 20.29], [0.0, 8.24, 21.88], [3.63, 6.11, 22.05], [0.77, 6.11, 22.05], [-2.2, 4.17, 22.22], [2.3, 7.19, 23.65], [-0.75, 2.99, 23.89], [-3.65, 3.06, 23.75], [-4.48, 5.2, 24.01], [-0.09, 7.71, 25.19], [-2.27, 3.82, 25.35], [2.91, 6.23, 25.71], [1.42, 6.05, 25.49], [-3.67, 4.61, 27.37], [-1.76, 3.24, 27.52], [-0.53, 8.94, 26.95], [1.52, 7.45, 27.28], [-2.42, 5.66, 51.45], [-2.4, 3.33, 51.46], [0.86, 5.67, 49.46], [-3.5, 6.39, 49.47], [-2.44, 5.67, 47.46], [-0.2, 6.39, 47.47], [0.86, 5.67, 45.47], [-3.5, 6.39, 45.47], [-2.44, 5.67, 43.47], [-0.2, 6.39, 43.47], [-3.54, 8.72, 41.46], [-3.5, 6.39, 41.46], [-2.44, 5.67, 39.46], [-0.2, 6.39, 39.46], [0.86, 5.67, 37.46], [-3.5, 6.39, 37.46], [-2.44, 5.67, 35.45], [-0.2, 6.39, 35.45], [0.85, 5.63, 33.48], [-3.52, 6.4, 33.48], [-2.5, 5.67, 31.48], [-0.24, 6.35, 31.51], [0.62, 5.81, 29.36], [-3.61, 6.27, 29.49], [-3.19, 6.22, 52.66], [-1.65, 2.78, 52.62], [-6.82, 8.72, 51.45], [-6.8, 6.39, 51.46], [-3.54, 8.72, 49.46], [0.9, 3.33, 49.47], [-6.84, 8.72, 47.46], [-4.6, 9.44, 47.47], [-3.54, 8.72, 45.47], [0.9, 3.34, 45.47], [-6.84, 8.72, 43.47], [-4.6, 9.44, 43.47], [0.86, 5.67, 41.46], [0.9, 3.34, 41.46], [-6.84, 8.72, 39.46], [-4.6, 9.44, 39.46], [-3.54, 8.72, 37.46], [0.9, 3.34, 37.46], [-6.84, 8.72, 35.45], [-4.6, 9.44, 35.45], [-3.56, 8.75, 33.39], [0.95, 3.31, 33.38], [-6.83, 8.71, 31.29], [-4.63, 9.55, 31.35], [-3.37, 8.6, 29.53], [1.0, 3.49, 29.24], [1.21, 3.17, 52.66], [-6.05, 5.83, 52.62], [-0.22, 8.72, 51.45], [-0.2, 6.39, 51.46], [-1.34, 2.62, 49.46], [-1.3, 9.44, 49.47], [-0.24, 8.72, 47.46], [-2.4, 3.34, 47.47], [-1.34, 2.62, 45.47], [-1.3, 9.44, 45.47], [-0.24, 8.72, 43.47], [-2.4, 3.34, 43.47], [-5.74, 5.67, 41.46], [-1.3, 9.44, 41.46], [-0.24, 8.72, 39.46], [-2.4, 3.34, 39.46], [-1.34, 2.62, 37.46], [-1.3, 9.44, 37.46], [-0.24, 8.72, 35.45], [-2.4, 3.34, 35.45], [-1.3, 2.63, 33.44], [-1.32, 9.47, 33.48], [-0.19, 8.68, 31.55], [-2.37, 3.3, 31.41], [-1.23, 2.79, 29.19], [-1.2, 9.48, 29.59], [-0.99, 9.28, 52.66], [0.55, 5.83, 52.62], [-4.62, 11.77, 51.45], [-4.6, 9.44, 51.46], [-5.74, 5.67, 49.46], [3.1, 6.39, 49.47], [-4.64, 11.78, 47.46], [-6.8, 6.39, 47.47], [-5.74, 5.67, 45.47], [3.1, 6.39, 45.47], [-4.64, 11.78, 43.47], [-6.8, 6.39, 43.47], [-1.34, 2.62, 41.46], [3.1, 6.39, 41.46], [-4.64, 11.78, 39.46], [-6.8, 6.39, 39.46], [-5.74, 5.67, 37.46], [3.1, 6.39, 37.46], [-4.64, 11.78, 35.45], [-6.8, 6.39, 35.45], [-5.75, 5.69, 33.46], [3.05, 6.41, 33.53], [4.14, 5.79, 31.53], [-6.79, 6.37, 31.44], [-5.93, 5.67, 29.38], [2.71, 6.69, 29.89], [3.41, 6.22, 52.66], [-3.85, 8.88, 52.62]], "largest_force_eV_per_A": 0.042}, "notes_on_the_results": {"warnings": ["Alone, the slab of SiGe has states deep in its gap, as a face that isn't fully reconstructed does. Its bare levels, the dipole and the work may therefore be far from a real surface's, and so may the line-up where the crystals hardly bond.", "The joined cell has rearranged, moving an atom of O in NaO by 1.4 Å, and another search could end elsewhere.", "The crystals have begun to react or mix, and the values include that. These atoms have lost at least half of their shortest bonds to their own crystal, and are bonded to the other: 1 O of NaO (from O to Si) and 1 O of NaO (from O to Ge).", "Alone, the slab of NaO has rearranged, moving an atom of O by 2.1 Å. Its bare levels are that slab's, and the work is measured against it."]}, "run_times": ["structure search with the learned potential PET-MAD and D3 (248 atoms): 1,436 s on 16 vCPUs (AMD EPYC).", "r²SCAN+rVV10 potentials and edges of a bulk crystal in our DFT code, 2 runs (2 to 12 atoms): 3 to 7 s each on 16 vCPUs (AMD EPYC).", "HSE06 band edges of a bulk crystal in our DFT code, 2 runs (2 to 12 atoms): 4 to 8 s each on 16 vCPUs (AMD EPYC).", "r²SCAN+rVV10 relaxation of a slab in our DFT code, 3 runs (104 to 248 atoms): 64 to 1,765 s each on 16 vCPUs (AMD EPYC, Intel Xeon).", "r²SCAN+rVV10 single point of a slab in our DFT code, 3 runs (104 to 248 atoms): 73 to 524 s each on 16 vCPUs (Intel Xeon)."]}